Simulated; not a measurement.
{"material": "P-4m2 InGaP₂(100) [zincblende (110)] on Pm-3m CsAu(100)", "family": "junctions of semiconductors and insulators", "design": {"substrate": "CsAu", "film": "InGaP2", "fit": 1}, "method": "One abrupt interface between two stoichiometric slabs in vacuum, at 0 K, with the film strained to the substrate. Indices are on the axes of each space group's standard setting. Each crystal was relaxed beforehand in r²SCAN+rVV10 in VASP. The learned potential PET-MAD ranked its faces and endings, and with D3 chose the arrangement, and but for magnetic metals and some other magnets set the film's thinning and inner displacements and each slab's far face, which DFT holds as they are. r²SCAN+rVV10 in our DFT code (PAW, 480 eV, dipole correction) relaxed up to 6 Å on each side of the interface, and the same atoms of each slab alone, for up to three pairs of endings. The values are those of the pair with the highest work of separation less the cost of its two cuts, which is the potential's less what the bare slabs gain in DFT. Band edges are those of the unstrained bulk crystals in HSE06, plus any spin–orbit shift from r²SCAN in VASP, lined up by the atoms' potentials in each slab's middle, and followed to the interface along any field there.", "check_against_measurements": {"summary": "The valence offsets were compared with published measurements on 103 pairs, whatever face was measured, and the conduction offsets on 40, many of them derived from measured gaps. They were 0.91 and 0.93 eV off (root mean square). Half of the valence offsets were within 0.38 eV, but 19 missed by over 1 eV, and the worst by 3.9 eV. Sorted afterwards, those with a face that is said to be made neutral by a partly filled plane, or with a warning of a field, did no better than predicting no change, and those with a gap of over 6 eV were about 1.2 eV off. The work and the dipole are unchecked. About a fifth of the library was added after this comparison: most of its magnets, ordered alloys and semimetals, every crystal of over 24 atoms, and those with Pr, Nd or a noble gas.", "properties": {"valence offset": {"bar": "missed, with a mean error in a change of 0.92 eV, against a bar of 0.35 and 1.76 for predicting no change", "least_change_taken_as_resolved": "0.95 eV"}, "conduction offset": {"bar": "missed, with a mean error in a change of 0.70 eV, against a bar of 0.35 and 1.42 for predicting no change", "least_change_taken_as_resolved": "0.95 eV"}}}, "warnings": ["Under this face, InGaP₂'s ordered cell has planes with unlike shares of In and Ga, where a random alloy's are alike. So its bare levels and the values belong to this ordering and ending, and needn't be the alloy's.", "InGaP₂ is a small ordered cell, which stands for a crystal whose mixed atoms are usually disordered. Its gap and band edges may differ from a random one's by a few tenths of an eV.", "Nothing tests how far the two crystals would react in time, or whether this interface could be grown. Other faces, endings or oxygen contents can give very different values."], "caution": "Some of these results are doubtful; see the notes after them.", "substrate": {"formula": "CsAu", "space_group": "Pm-3m", "lattice_lengths_A": [4.21, 4.21, 4.21], "face": "(100)", "cells_in_the_ending": 2, "outer_planes_before_relaxing": "Au, Cs₂ at 2.1 Å", "on_the_relaxed_bare_face": "each element's outermost atom lies at a depth of 0.0 Å for Au and 1.7 Å for Cs", "hse06_gap_eV": 1.07, "r2scan_rvv10_gap_without_spin_orbit_coupling_eV": 1.21, "spin_orbit_coupling_included": true, "bare_ionisation_energy_eV": 5.06, "bare_electron_affinity_eV": 3.99}, "film": {"formula": "InGaP2", "space_group": "P-4m2", "lattice_lengths_A": [3.985, 3.985, 5.709], "face": "(100)", "cells_in_the_ending": 1, "outer_planes_before_relaxing": "GaP, InP at 2.0 Å", "on_the_relaxed_bare_face": "each element's outermost atom lies at a depth of 0.0 Å for P, 0.7 Å for Ga and 2.1 Å for In", "note": "The lattice lengths are the unstrained crystal's, and the bare levels the strained film's.", "hse06_gap_eV": 1.78, "r2scan_rvv10_gap_without_spin_orbit_coupling_eV": 1.39, "spin_orbit_coupling_included": true, "bare_ionisation_energy_eV": 5.8, "bare_electron_affinity_eV": 4.02}, "fit": "3 cells of InGaP₂(100) on 4 of CsAu(100), with [001] along [011], in 70.9 Å² and 120 atoms; the film is strained by +4.3% and −0.4% in the plane and −1.5% along its normal", "values": {"valence_offset_eV": 0.03, "conduction_offset_eV": 0.74, "work_of_separation_J_per_m2": 1.03, "shortest_distance_across_A": 2.51, "interface_dipole_eV": 0.77, "alignment": "between types I and II, as the two valence edges are nearly level"}, "standard_errors": {}, "definitions": {"valence_offset_eV": "The film's valence edge less the substrate's.", "conduction_offset_eV": "The film's conduction edge less the substrate's.", "work_of_separation_J_per_m2": "The energy to part the interface into two relaxed slabs, with the film still strained.", "shortest_distance_across_A": "The shortest distance between an atom of the substrate and one of the film.", "interface_dipole_eV": "How far joining raises the film's levels against the substrate's, from where a common vacuum level puts them."}, "search": ["the learned potential PET-MAD, with D3's dispersion, relaxed 32 placings of 4 pairs of endings, and has a work of separation of 0.99 J/m² for this one", "CsAu(100) is made neutral by a partly filled outer plane, and ends, before relaxing and in 2 cells of its face, in Au, Cs₂ at 2.1 Å", "InGaP₂ ends, before relaxing and in one cell of its face, in GaP, InP at 2.0 Å", "InGaP₂'s indices are on its ordered cell's axes, and its (100) is the (110) face of its parent zincblende"], "other_endings": ["in the same DFT with InGaP₂ ending in InP, GaP at 2.0 Å, which ranks 0.06 J/m² behind: valence offset +0.14 eV, conduction offset +0.85 eV, dipole +0.58 eV and work of separation 0.96 J/m², with a bare ionisation energy of 5.51 eV for InGaP₂ and P–Au nearest across (its joined cell's furthest atom, of In, moved 0.61 Å)", "in the same DFT with CsAu ending in Cs, Au₂ at 2.1 Å, which ranks 0.77 J/m² behind: valence offset −1.95 eV, conduction offset −1.24 eV, dipole +1.97 eV and work of separation 0.23 J/m², with a bare ionisation energy of 1.88 eV for CsAu and P–Cs nearest across (its joined cell's furthest atom, of Ga, moved 0.67 Å; less sure, for charge in r²SCAN's own bands)"], "bonding": "shortest distance across 2.51 Å (Ga–Au, the film's atom first); contacts within 1.17 times their covalent radii and 0.7 Å of both atoms' shortest: Ga–Au 2.8 per nm² at 2.51 Å, P–Au 2.8 per nm² at 2.54 Å, In–Au 2.8 per nm² at 3.10–3.11 Å, P–Cs 1.4 per nm² at 3.68 Å, Ga–Cs 1.4 per nm² at 4.28 Å", "structure": {"cell_A": [[4.21, 4.21, 0.0], [-8.42, 8.42, 0.0], [0.0, 0.0, 61.44]], "symbols": "Au Cs Cs Au Au Cs Cs Au Au Cs Cs Au Au Cs Cs Au Au Cs Cs Au Au Cs Cs Au Au Cs Cs Au Au Cs Cs Au Au Cs Cs Au Au Cs Cs Au Au Cs Cs Au Au Cs Cs Au In P Ga P In P Ga P In P Ga P In P Ga P In P Ga P In P Ga P In P Ga P In P Ga P In P Ga P In P Ga P In P Ga P In P Ga P In P Ga P In P Ga P In P Ga P In P Ga P In P Ga P In P Ga P", "substrate_atoms": 48, "positions_from_the_learned_potential_A": [[2.09, 2.1, 6.92], [-4.21, 12.63, 8.63], [0.01, 4.21, 8.63], [2.1, 2.1, 10.81], [2.1, 6.32, 10.7], [0.0, 0.0, 12.83], [0.0, 4.21, 12.83], [-6.31, 10.52, 14.93], [2.1, 6.31, 14.93], [0.0, 0.0, 17.04], [0.0, 4.21, 17.04], [-6.31, 10.52, 19.14], [2.1, 6.31, 19.14], [0.0, 0.0, 21.25], [0.0, 4.21, 21.25], [-6.31, 10.52, 23.35], [2.1, 6.31, 23.35], [0.0, 0.0, 25.46], [0.0, 4.21, 25.46], [2.07, 2.09, 27.46], [2.07, 6.34, 27.54], [4.13, 4.17, 29.87], [0.08, 4.12, 29.46], [-2.13, 2.13, 31.9], [-2.12, 6.31, 6.92], [-0.0, 8.42, 8.63], [-4.2, 8.42, 8.63], [-2.11, 6.31, 10.81], [-2.11, 10.53, 10.7], [-4.21, 4.21, 12.83], [-4.21, 8.42, 12.83], [-2.1, 6.31, 14.93], [-6.31, 6.31, 14.93], [-4.21, 4.21, 17.04], [-4.21, 8.42, 17.04], [-2.1, 6.31, 19.14], [-6.31, 6.31, 19.14], [-4.21, 4.21, 21.25], [-4.21, 8.42, 21.25], [-2.1, 6.31, 23.35], [-6.31, 6.31, 23.35], [-4.21, 4.21, 25.46], [-4.21, 8.42, 25.46], [-2.1, 6.34, 27.65], [-2.1, 10.51, 27.53], [-4.17, 4.29, 29.97], [-4.31, 8.52, 29.44], [-6.34, 6.34, 31.9], [-2.59, 3.08, 53.94], [-0.75, 7.72, 54.52], [-1.61, 6.86, 52.46], [-1.16, 4.5, 52.44], [-2.31, 3.36, 50.42], [-0.65, 7.83, 50.46], [-1.6, 6.88, 48.49], [-1.16, 4.52, 48.49], [-2.31, 3.38, 46.52], [-0.64, 7.86, 46.52], [-1.6, 6.88, 44.56], [-1.16, 4.52, 44.56], [-2.31, 3.38, 42.6], [-0.64, 7.86, 42.6], [-1.6, 6.88, 40.63], [-1.16, 4.52, 40.63], [-2.31, 3.38, 38.67], [-0.64, 7.86, 38.67], [-1.62, 6.87, 36.74], [-1.15, 4.51, 36.69], [-2.31, 3.3, 34.76], [-0.67, 7.81, 34.72], [-1.94, 6.53, 33.19], [-1.18, 4.38, 32.65], [-5.4, 5.89, 53.94], [-3.56, 10.53, 54.52], [-4.41, 9.67, 52.46], [-3.97, 7.31, 52.44], [-5.12, 6.17, 50.42], [-3.46, 10.63, 50.46], [-4.41, 9.69, 48.49], [-3.96, 7.32, 48.49], [-5.12, 6.18, 46.52], [-3.44, 10.66, 46.52], [-4.41, 9.69, 44.56], [-3.96, 7.32, 44.56], [-5.12, 6.18, 42.6], [-3.44, 10.66, 42.6], [-4.41, 9.69, 40.63], [-3.96, 7.32, 40.63], [-5.12, 6.18, 38.67], [-3.44, 10.66, 38.67], [-4.45, 9.71, 36.75], [-3.97, 7.33, 36.69], [-5.18, 6.16, 34.76], [-3.47, 10.74, 34.85], [-4.3, 9.76, 32.85], [-4.1, 7.29, 32.65], [0.22, 0.28, 53.94], [2.05, 4.92, 54.52], [1.2, 4.06, 52.46], [1.64, 1.7, 52.44], [0.49, 0.56, 50.42], [2.15, 5.02, 50.46], [1.2, 4.08, 48.49], [1.65, 1.71, 48.49], [0.5, 0.57, 46.52], [2.17, 5.05, 46.52], [1.2, 4.08, 44.56], [1.65, 1.71, 44.56], [0.5, 0.57, 42.6], [2.17, 5.05, 42.6], [1.2, 4.08, 40.63], [1.65, 1.71, 40.63], [0.5, 0.57, 38.67], [2.17, 5.05, 38.67], [1.23, 4.04, 36.75], [1.63, 1.69, 36.66], [0.63, 0.69, 34.49], [2.26, 5.01, 34.85], [1.29, 4.18, 32.86], [1.8, 1.85, 32.39]], "relaxed_positions_A": [[2.09, 2.1, 6.92], [-4.21, 12.63, 8.63], [0.01, 4.21, 8.63], [2.1, 2.1, 10.81], [2.1, 6.32, 10.7], [0.0, 0.0, 12.83], [0.0, 4.21, 12.83], [-6.31, 10.52, 14.93], [2.1, 6.31, 14.93], [0.0, 0.0, 17.04], [0.0, 4.21, 17.04], [-6.31, 10.52, 19.14], [2.1, 6.31, 19.14], [0.0, 0.0, 21.25], [0.0, 4.21, 21.25], [-6.31, 10.52, 23.35], [2.1, 6.31, 23.35], [0.0, 0.0, 25.46], [0.0, 4.21, 25.46], [2.07, 2.09, 27.45], [2.07, 6.34, 27.54], [4.13, 4.17, 29.85], [0.08, 4.12, 29.44], [-2.11, 2.13, 31.89], [-2.12, 6.31, 6.92], [-0.0, 8.42, 8.63], [-4.2, 8.42, 8.63], [-2.11, 6.31, 10.81], [-2.11, 10.53, 10.7], [-4.21, 4.21, 12.83], [-4.21, 8.42, 12.83], [-2.1, 6.31, 14.93], [-6.31, 6.31, 14.93], [-4.21, 4.21, 17.04], [-4.21, 8.42, 17.04], [-2.1, 6.31, 19.14], [-6.31, 6.31, 19.14], [-4.21, 4.21, 21.25], [-4.21, 8.42, 21.25], [-2.1, 6.31, 23.35], [-6.31, 6.31, 23.35], [-4.21, 4.21, 25.46], [-4.21, 8.42, 25.46], [-2.1, 6.34, 27.65], [-2.09, 10.51, 27.53], [-4.18, 4.28, 29.96], [-4.31, 8.52, 29.43], [-6.34, 6.36, 31.89], [-2.58, 3.08, 53.96], [-0.74, 7.72, 54.53], [-1.59, 6.86, 52.48], [-1.15, 4.5, 52.46], [-2.3, 3.36, 50.44], [-0.64, 7.83, 50.48], [-1.59, 6.88, 48.51], [-1.14, 4.52, 48.51], [-2.3, 3.38, 46.54], [-0.62, 7.86, 46.54], [-1.59, 6.88, 44.58], [-1.14, 4.52, 44.58], [-2.3, 3.38, 42.62], [-0.62, 7.86, 42.62], [-1.59, 6.88, 40.65], [-1.14, 4.52, 40.65], [-2.3, 3.38, 38.69], [-0.62, 7.86, 38.69], [-1.61, 6.87, 36.75], [-1.15, 4.51, 36.7], [-2.31, 3.31, 34.75], [-0.67, 7.81, 34.74], [-1.95, 6.52, 33.2], [-1.18, 4.38, 32.64], [-5.38, 5.89, 53.96], [-3.55, 10.53, 54.53], [-4.4, 9.67, 52.48], [-3.96, 7.31, 52.46], [-5.1, 6.17, 50.44], [-3.44, 10.63, 50.48], [-4.39, 9.69, 48.51], [-3.95, 7.33, 48.51], [-5.1, 6.18, 46.54], [-3.43, 10.66, 46.54], [-4.39, 9.69, 44.58], [-3.95, 7.33, 44.58], [-5.1, 6.18, 42.62], [-3.43, 10.66, 42.62], [-4.39, 9.69, 40.65], [-3.95, 7.33, 40.65], [-5.1, 6.18, 38.69], [-3.43, 10.66, 38.69], [-4.43, 9.72, 36.75], [-3.96, 7.33, 36.7], [-5.17, 6.17, 34.76], [-3.46, 10.75, 34.85], [-4.3, 9.76, 32.85], [-4.1, 7.29, 32.65], [0.23, 0.28, 53.96], [2.07, 4.92, 54.53], [1.21, 4.06, 52.48], [1.66, 1.7, 52.46], [0.51, 0.56, 50.44], [2.17, 5.02, 50.48], [1.22, 4.08, 48.51], [1.66, 1.71, 48.51], [0.51, 0.57, 46.54], [2.18, 5.05, 46.54], [1.22, 4.08, 44.58], [1.66, 1.71, 44.58], [0.51, 0.57, 42.62], [2.18, 5.05, 42.62], [1.22, 4.08, 40.65], [1.66, 1.71, 40.65], [0.51, 0.57, 38.69], [2.18, 5.05, 38.69], [1.24, 4.05, 36.76], [1.63, 1.69, 36.67], [0.64, 0.7, 34.5], [2.27, 5.01, 34.86], [1.29, 4.18, 32.86], [1.79, 1.84, 32.4]], "largest_force_eV_per_A": 0.016}, "notes_on_the_results": {"warnings": ["CsAu's bare levels, and so the dipole, are those of its partly filled plane, and may be far from a real surface's. So may the line-up, where the crystals hardly bond."]}, "run_times": ["structure search with the learned potential PET-MAD and D3 (120 atoms): 260 s on 16 vCPUs (Intel Xeon).", "r²SCAN+rVV10 potentials and edges of a bulk crystal in our DFT code, 2 runs (2 to 4 atoms): 4 to 5 s each on 16 vCPUs (AMD EPYC).", "HSE06 band edges of a bulk crystal in our DFT code, 2 runs (2 to 4 atoms): 5 to 8 s each on 16 vCPUs (AMD EPYC).", "r²SCAN+rVV10 relaxation of a slab in our DFT code, 7 runs (48 to 120 atoms): 52 to 869 s each on 16 vCPUs (AMD EPYC, Intel Xeon).", "r²SCAN+rVV10 single point of a slab in our DFT code, 7 runs (48 to 120 atoms): 28 to 292 s each on 16 vCPUs (AMD EPYC, Intel Xeon)."]}